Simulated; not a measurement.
{"material": "P-3m1 PtTe₂(0001) on I4₁/amd TiO₂(101)", "family": "metals on semiconductors and insulators", "design": {"substrate": "TiO2 I4_1/amd", "film": "PtTe2", "fit": 1}, "method": "One abrupt interface between two stoichiometric slabs in vacuum, at 0 K, with the film strained to the substrate. Indices are on the axes of each space group's standard setting. Each crystal was relaxed beforehand in r²SCAN+rVV10 in VASP. The learned potential PET-MAD ranked its faces and endings, and with D3 chose the arrangement, and but for magnetic metals and some other magnets set the film's thinning and inner displacements and each slab's far face, which DFT holds as they are. r²SCAN+rVV10 in our DFT code (PAW, 480 eV, dipole correction) relaxed up to 6 Å on each side of the interface, and the same atoms of each slab alone, for up to three pairs of endings. The values are those of the pair with the highest work of separation less the cost of its two cuts, which is the potential's less what the bare slabs gain in DFT. Band edges are those of the unstrained bulk crystals in HSE06, plus any spin–orbit shift from r²SCAN in VASP, lined up by the atoms' potentials in each slab's middle, and followed to the interface along any field there.", "check_against_measurements": {"summary": "The barriers were compared with published measurements on 249 pairs, whatever face was measured and with a pair's two barriers related by its measured gap, and were 0.45 eV off for electrons and 0.53 for holes (root mean square), with the largest misses on wide gaps. Their differences between two substrates under one metal beat predicting none, though for electrons only narrowly without the gaps of over 5 eV, but those between two metals on one substrate didn't: they were 0.44 eV off against 0.38, though 70% of those measured at 0.2 eV or more had the right sign. The works were compared with those of 62 pairs, mostly from liquid drops on ceramics or glass and then raised by 28% (the median by which the solid metals' calculated surface energies exceed their liquids' measured surface tensions), and were 0.76 J/m² too high on average, most of all on nitrides, SiC and diamond, and their differences were worse than predicting none (1.04 against 0.54 J/m²). The dipole is unchecked. Where two metals' barriers were calculated to differ by 0.65 eV or more, the measured difference was typically a third of that, so a ranking of metals is the calculation's, and may not hold in real contacts. The 25 electron barriers that were calculated at 0.6 eV or less, with 1.5 eV or more for holes, were 0.5 eV too low on average. About a fifth of the library was added after this comparison: most of its magnets, ordered alloys and semimetals, every crystal of over 24 atoms, and those with Pr, Nd or a noble gas. Eleven electron barriers with those metals, seven of them Cr's, were then 0.77 eV off, or 0.43 without Cr on BN, which was 2.2 eV too low. Three more were stopped unfinished.", "properties": {"electron barrier": {"bar": "missed, with an error in a change of substrate of 0.63 eV, against a bar of 0.40 and 1.31 for predicting no change", "least_change_taken_as_resolved": "0.65 eV"}, "hole barrier": {"bar": "missed, with an error in a change of substrate of 0.80 eV, against a bar of 0.40 and 1.71 for predicting no change", "least_change_taken_as_resolved": "0.8 eV"}}, "failed": {"a barrier's change between two metals on one substrate": "an error of 0.44 eV, against a bar of 0.40 and 0.38 for predicting no change", "work of separation": "an error in a change of 1.04 J/m², against a bar of 0.45 and 0.54 for predicting no change"}}, "known_limit": "Against measurements of liquid metals on crystals with a gap, this method's works of separation did worse than predicting no change. They are those of ideal, clean faces, and can be many times the measured ones, above all on diamond, SiC and nitrides. Our DFT code often warns that a k-mesh, which is shifted off Γ, lacks the crystal's symmetry. For 107 bulk crystals with that warning, the HSE06 gaps were within 0.1 eV of VASP's. Its effect on the slabs is untested.", "warnings": ["Nothing tests how far the two crystals would react in time, or whether this interface could be grown. Other faces, endings or oxygen contents can give very different values."], "caution": "Some of these results are doubtful; see the notes after them.", "substrate": {"formula": "TiO2", "space_group": "I4_1/amd", "lattice_lengths_A": [3.785, 3.785, 9.516], "face": "(101)", "cells_in_the_ending": 1, "outer_planes_before_relaxing": "O, TiO at 0.8 Å, TiO at 1.5 Å, O at 2.3 Å", "on_the_relaxed_bare_face": "each element's outermost atom lies at a depth of 0.0 Å for O and 0.8 Å for Ti", "hse06_gap_eV": 3.59, "r2scan_rvv10_gap_without_spin_orbit_coupling_eV": 2.48, "spin_orbit_coupling_included": false, "bare_ionisation_energy_eV": 8.53, "bare_electron_affinity_eV": 4.94}, "film": {"formula": "PtTe2", "space_group": "P-3m1", "lattice_lengths_A": [4.042, 4.042, 5.304], "face": "(0001)", "cells_in_the_ending": 1, "outer_planes_before_relaxing": "Te, Pt at 1.4 Å, Te at 2.7 Å", "on_the_relaxed_bare_face": "each element's outermost atom lies at a depth of 0.0 Å for Te and 1.4 Å for Pt", "note": "The lattice lengths are the unstrained crystal's, and the bare levels the strained film's.", "bare_work_function_eV": 4.47}, "fit": "7 cells of PtTe₂(0001) on 5 of TiO₂(101), with [1-540] along [10-1], in 96.9 Å² and 243 atoms; the film is strained by +2.2% and −4.2% in the plane and +2.4% along its normal", "values": {"electron_barrier_eV": 0.24, "hole_barrier_eV": 3.35, "work_of_separation_J_per_m2": 0.37, "shortest_distance_across_A": 3.01, "interface_dipole_eV": -0.71}, "standard_errors": {"electron_barrier_eV": 0.2, "hole_barrier_eV": 0.2, "interface_dipole_eV": 0.2}, "definitions": {"electron_barrier_eV": "The substrate's conduction edge less the Fermi level.", "hole_barrier_eV": "The Fermi level less the substrate's valence edge.", "work_of_separation_J_per_m2": "The energy to part the interface into two relaxed slabs, with the film still strained.", "shortest_distance_across_A": "The shortest distance between an atom of the substrate and one of the film.", "interface_dipole_eV": "How far joining raises the film's levels against the substrate's, from where a common vacuum level puts them.", "standard_errors": "Rough allowances for tied endings, a field in a slab, charge in r²SCAN's bands or a semimetal's gap on the k-mesh. They aren't statistical, and leave out the method's own error."}, "search": ["the learned potential PET-MAD, with D3's dispersion, relaxed 32 placings, and has a work of separation of 0.41 J/m² for this one", "TiO₂ ends, before relaxing and in one cell of its face, in O, TiO at 0.8 Å, TiO at 1.5 Å, O at 2.3 Å", "PtTe₂ ends, before relaxing and in one cell of its face, in Te, Pt at 1.4 Å, Te at 2.7 Å"], "other_endings": [], "bonding": "shortest distance across 3.01 Å (Te–O, the film's atom first); contacts within 1.17 times their covalent radii and 0.7 Å of both atoms' shortest: Te–Ti 1.0 per nm² at 3.42 Å", "structure": {"cell_A": [[0.0, 10.242, 0.0], [-9.463, -5.121, 0.0], [0.0, 0.0, 50.4]], "symbols": "O Ti O O Ti O O Ti O O Ti O O Ti O O Ti O O Ti O O Ti O O Ti O O Ti O O Ti O O Ti O O Ti O O Ti O O Ti O O Ti O O Ti O O Ti O O Ti O O Ti O O Ti O O Ti O O Ti O O Ti O O Ti O O Ti O O Ti O O Ti O O Ti O O Ti O O Ti O O Ti O O Ti O O Ti O O Ti O O Ti O O Ti O O Ti O O Ti O O Ti O O Ti O O Ti O O Ti O O Ti O O Ti O O Ti O O Ti O O Ti O O Ti O O Ti O O Ti O O Ti O O Ti O O Ti O O Ti O O Ti O O Ti O O Ti O O Ti O O Ti O Te Pt Te Te Pt Te Te Pt Te Te Pt Te Te Pt Te Te Pt Te Te Pt Te Te Pt Te Te Pt Te Te Pt Te Te Pt Te Te Pt Te Te Pt Te Te Pt Te Te Pt Te Te Pt Te Te Pt Te Te Pt Te Te Pt Te Te Pt Te Te Pt Te", "substrate_atoms": 180, "positions_from_the_learned_potential_A": [[-7.57, 0.95, 7.18], [-7.57, 2.56, 8.04], [-5.68, 3.06, 7.81], [-7.57, 4.52, 8.59], [-5.69, 4.89, 8.6], [-7.57, 1.63, 9.54], [-5.68, 4.5, 10.64], [-7.57, 1.14, 11.44], [-5.68, 1.54, 11.57], [-7.57, 3.02, 12.12], [-5.68, 3.39, 12.27], [-7.57, 0.11, 13.0], [-5.68, 3.05, 14.17], [-5.68, 4.9, 14.9], [-5.68, 0.14, 15.05], [-7.57, 1.62, 15.64], [-5.68, 1.99, 15.78], [-5.68, 3.83, 16.52], [-5.68, 1.65, 17.69], [-5.68, 3.5, 18.42], [-7.57, 3.86, 18.57], [-7.57, 0.22, 19.16], [-5.68, 0.59, 19.3], [-5.68, 2.43, 20.04], [-5.68, 0.25, 21.21], [-5.68, 2.1, 21.94], [-7.57, 2.44, 22.08], [-5.67, 3.94, 22.64], [-7.57, 4.33, 22.74], [-5.68, 0.97, 23.57], [-7.55, 3.85, 24.64], [-5.68, 0.59, 25.57], [-7.57, 0.95, 25.64], [-5.69, 2.42, 26.38], [-7.57, 2.92, 26.15], [-7.63, 4.54, 27.01], [-3.79, 0.95, 7.18], [-3.79, 2.56, 8.04], [-1.89, 3.06, 7.81], [-3.79, 4.52, 8.59], [-1.9, 4.89, 8.6], [-3.79, 1.63, 9.54], [-1.89, 4.5, 10.64], [-3.78, 1.14, 11.44], [-1.89, 1.54, 11.57], [-3.79, 3.02, 12.12], [-1.89, 3.39, 12.27], [-3.79, 0.11, 13.0], [-1.89, 3.05, 14.17], [-1.89, 4.9, 14.9], [-1.89, 0.14, 15.05], [-3.79, 1.62, 15.64], [-1.89, 1.99, 15.78], [-1.89, 3.83, 16.52], [-1.89, 1.65, 17.69], [-1.89, 3.5, 18.42], [-3.79, 3.86, 18.57], [-3.79, 0.22, 19.16], [-1.89, 0.59, 19.3], [-1.89, 2.43, 20.04], [-1.89, 0.25, 21.21], [-1.89, 2.1, 21.94], [-3.78, 2.44, 22.08], [-1.89, 3.94, 22.64], [-3.78, 4.33, 22.75], [-1.9, 0.98, 23.57], [-3.78, 3.84, 24.66], [-1.9, 0.61, 25.56], [-3.79, 0.98, 25.61], [-1.9, 2.42, 26.41], [-3.79, 2.92, 26.18], [-3.84, 4.54, 27.03], [-5.68, 6.07, 7.18], [-5.68, -2.56, 8.04], [-3.79, 8.18, 7.81], [-5.68, -0.61, 8.59], [-3.79, -0.23, 8.6], [-5.68, 6.75, 9.54], [-3.79, -0.62, 10.64], [-5.67, 6.26, 11.44], [-3.79, 6.66, 11.57], [-5.68, -2.1, 12.12], [-3.79, -1.74, 12.27], [-5.68, 5.23, 13.0], [-3.79, 8.17, 14.17], [-3.79, -0.22, 14.9], [-3.79, 5.26, 15.05], [-5.68, 6.74, 15.64], [-3.79, 7.11, 15.78], [-3.79, -1.29, 16.52], [-3.79, 6.77, 17.69], [-3.79, -1.62, 18.42], [-5.68, -1.26, 18.57], [-5.68, 5.34, 19.16], [-3.79, 5.71, 19.3], [-3.79, 7.55, 20.04], [-3.79, 5.38, 21.21], [-3.79, 7.22, 21.94], [-5.68, -2.68, 22.08], [-3.78, -1.19, 22.65], [-5.68, -0.79, 22.75], [-3.79, 6.09, 23.58], [-5.68, -1.28, 24.66], [-3.79, 5.71, 25.56], [-5.68, 6.09, 25.64], [-3.77, 7.55, 26.34], [-5.66, -2.2, 26.19], [-5.66, -0.57, 27.02], [-0.0, 0.95, 7.18], [-0.0, 2.56, 8.04], [-7.57, -2.06, 7.81], [-0.0, 4.52, 8.59], [-7.58, -0.23, 8.6], [-0.0, 1.63, 9.54], [-7.57, -0.62, 10.64], [-9.46, -3.98, 11.44], [-7.57, -3.58, 11.57], [-0.0, 3.02, 12.12], [-7.57, -1.74, 12.27], [-0.0, 0.11, 13.0], [-7.57, -2.07, 14.17], [-7.57, -0.22, 14.9], [-7.57, 5.26, 15.05], [-0.0, 1.62, 15.64], [-7.57, -3.13, 15.78], [-7.57, -1.29, 16.52], [-7.57, -3.47, 17.69], [-7.57, -1.62, 18.42], [0.0, 3.86, 18.57], [-0.0, 0.22, 19.16], [-7.57, 5.71, 19.3], [-7.57, -2.69, 20.04], [-7.57, 5.38, 21.21], [-7.57, -3.02, 21.94], [-9.46, -2.68, 22.08], [-7.57, -1.19, 22.65], [-9.46, -0.79, 22.75], [-7.57, 6.09, 23.57], [-0.01, 3.84, 24.67], [-7.58, 5.73, 25.56], [-0.01, 0.98, 25.61], [-7.56, -2.69, 26.38], [-9.46, -2.21, 26.19], [-0.01, 4.54, 27.04], [-1.9, 6.07, 7.18], [-1.9, 7.68, 8.04], [-0.0, 8.18, 7.81], [-1.9, -0.61, 8.59], [-0.01, 10.01, 8.6], [-1.89, 6.75, 9.54], [-0.0, 9.62, 10.64], [-1.89, 6.26, 11.44], [-9.46, 1.54, 11.57], [-1.89, 8.14, 12.12], [0.0, 8.51, 12.27], [-1.89, 5.23, 13.0], [0.0, 8.17, 14.17], [0.0, 10.02, 14.9], [0.0, 5.26, 15.05], [-1.89, 6.74, 15.64], [0.0, 7.11, 15.78], [0.0, 8.95, 16.52], [0.0, 6.77, 17.69], [0.0, 8.62, 18.42], [-1.89, 8.99, 18.57], [-1.89, 5.34, 19.16], [0.0, 5.71, 19.3], [0.0, 7.55, 20.04], [0.0, 5.38, 21.21], [0.0, 7.22, 21.94], [-1.89, 7.56, 22.08], [-9.46, 3.94, 22.64], [-1.89, -0.79, 22.74], [-0.0, 6.09, 23.58], [-1.88, 8.97, 24.64], [-0.0, 5.7, 25.57], [-1.9, 6.07, 25.65], [-9.46, 2.42, 26.34], [-1.88, 8.05, 26.15], [-1.91, -0.57, 27.0], [-4.78, 5.74, 43.22], [-4.3, 3.5, 41.81], [-2.47, 4.93, 40.43], [-4.64, 5.55, 37.74], [-4.17, 3.33, 36.34], [-2.35, 4.76, 34.95], [-4.54, 5.39, 32.27], [-4.03, 3.15, 30.93], [-2.17, 4.54, 29.52], [-7.48, -1.58, 43.22], [-7.0, 6.43, 41.81], [-5.18, -2.39, 40.43], [-7.34, -1.77, 37.74], [-6.87, 6.25, 36.34], [-5.05, -2.55, 34.95], [-7.2, -1.94, 32.27], [-6.76, 6.07, 30.87], [-4.95, 7.5, 29.49], [-3.43, -0.85, 43.22], [-2.95, 7.16, 41.81], [-1.12, 8.58, 40.43], [-3.28, -1.03, 37.74], [-2.81, 6.98, 36.34], [-0.99, 8.42, 34.95], [-3.16, -1.19, 32.25], [-2.7, 6.8, 30.88], [-0.86, 8.22, 29.53], [-0.72, 6.47, 43.22], [-0.24, 4.23, 41.81], [-7.88, 0.54, 40.43], [-0.58, 6.28, 37.74], [-0.11, 4.06, 36.34], [-7.75, 0.37, 34.95], [-0.48, 6.12, 32.27], [-9.44, -1.23, 30.92], [-7.62, 0.19, 29.5], [-6.13, 2.08, 43.22], [-5.65, -0.16, 41.81], [-3.83, 1.27, 40.43], [-5.99, 1.89, 37.74], [-5.52, -0.33, 36.34], [-3.7, 1.1, 34.95], [-5.87, 1.72, 32.27], [-5.4, -0.5, 30.88], [-3.58, 0.94, 29.47], [-2.07, 2.81, 43.22], [-1.6, 0.58, 41.81], [-9.23, -3.12, 40.43], [-1.93, 2.62, 37.74], [-1.46, 0.4, 36.34], [-9.11, -3.29, 34.95], [-1.79, 2.45, 32.28], [-1.35, 0.23, 30.86], [-9.0, -3.45, 29.47], [-8.83, 5.01, 43.22], [-8.36, 2.77, 41.81], [-6.53, 4.19, 40.43], [-8.69, 4.82, 37.74], [-8.22, 2.6, 36.34], [-6.4, 4.03, 34.95], [-8.59, 4.67, 32.26], [-8.09, 2.41, 30.91], [-6.22, 3.82, 29.54]], "relaxed_positions_A": [[-7.57, 0.95, 7.18], [-7.57, 2.56, 8.04], [-5.68, 3.06, 7.81], [-7.57, 4.52, 8.59], [-5.69, 4.89, 8.6], [-7.57, 1.63, 9.54], [-5.68, 4.5, 10.64], [-7.57, 1.14, 11.44], [-5.68, 1.54, 11.57], [-7.57, 3.02, 12.12], [-5.68, 3.39, 12.27], [-7.57, 0.11, 13.0], [-5.68, 3.05, 14.17], [-5.68, 4.9, 14.9], [-5.68, 0.14, 15.05], [-7.57, 1.62, 15.64], [-5.68, 1.99, 15.78], [-5.68, 3.83, 16.52], [-5.68, 1.65, 17.69], [-5.68, 3.5, 18.42], [-7.57, 3.86, 18.57], [-7.57, 0.22, 19.16], [-5.68, 0.59, 19.3], [-5.68, 2.43, 20.04], [-5.68, 0.25, 21.21], [-5.68, 2.1, 21.94], [-7.57, 2.45, 22.07], [-5.67, 3.94, 22.64], [-7.57, 4.34, 22.75], [-5.69, 0.98, 23.57], [-7.54, 3.86, 24.65], [-5.68, 0.6, 25.57], [-7.57, 0.97, 25.63], [-5.69, 2.42, 26.38], [-7.57, 2.93, 26.16], [-7.64, 4.55, 27.01], [-3.79, 0.95, 7.18], [-3.79, 2.56, 8.04], [-1.89, 3.06, 7.81], [-3.79, 4.52, 8.59], [-1.9, 4.89, 8.6], [-3.79, 1.63, 9.54], [-1.89, 4.5, 10.64], [-3.78, 1.14, 11.44], [-1.89, 1.54, 11.57], [-3.79, 3.02, 12.12], [-1.89, 3.39, 12.27], [-3.79, 0.11, 13.0], [-1.89, 3.05, 14.17], [-1.89, 4.9, 14.9], [-1.89, 0.14, 15.05], [-3.79, 1.62, 15.64], [-1.89, 1.99, 15.78], [-1.89, 3.83, 16.52], [-1.89, 1.65, 17.69], [-1.89, 3.5, 18.42], [-3.79, 3.86, 18.57], [-3.79, 0.22, 19.16], [-1.89, 0.59, 19.3], [-1.89, 2.43, 20.04], [-1.89, 0.25, 21.21], [-1.89, 2.1, 21.94], [-3.78, 2.45, 22.07], [-1.89, 3.94, 22.65], [-3.78, 4.34, 22.76], [-1.9, 0.98, 23.56], [-3.77, 3.85, 24.67], [-1.89, 0.62, 25.56], [-3.79, 0.99, 25.6], [-1.9, 2.43, 26.4], [-3.8, 2.93, 26.19], [-3.84, 4.55, 27.03], [-5.68, 6.07, 7.18], [-5.68, -2.56, 8.04], [-3.79, 8.18, 7.81], [-5.68, -0.61, 8.59], [-3.79, -0.23, 8.6], [-5.68, 6.75, 9.54], [-3.79, -0.62, 10.64], [-5.67, 6.26, 11.44], [-3.79, 6.66, 11.57], [-5.68, -2.1, 12.12], [-3.79, -1.74, 12.27], [-5.68, 5.23, 13.0], [-3.79, 8.17, 14.17], [-3.79, -0.22, 14.9], [-3.79, 5.26, 15.05], [-5.68, 6.74, 15.64], [-3.79, 7.11, 15.78], [-3.79, -1.29, 16.52], [-3.79, 6.77, 17.69], [-3.79, -1.62, 18.42], [-5.68, -1.26, 18.57], [-5.68, 5.34, 19.16], [-3.79, 5.71, 19.3], [-3.79, 7.55, 20.04], [-3.79, 5.38, 21.21], [-3.79, 7.22, 21.94], [-5.68, -2.67, 22.07], [-3.79, -1.19, 22.65], [-5.68, -0.78, 22.77], [-3.78, 6.1, 23.57], [-5.68, -1.27, 24.67], [-3.79, 5.72, 25.57], [-5.68, 6.1, 25.64], [-3.77, 7.55, 26.34], [-5.67, -2.18, 26.21], [-5.66, -0.55, 27.03], [-0.0, 0.95, 7.18], [-0.0, 2.56, 8.04], [-7.57, -2.06, 7.81], [-0.0, 4.52, 8.59], [-7.58, -0.23, 8.6], [-0.0, 1.63, 9.54], [-7.57, -0.62, 10.64], [-9.46, -3.98, 11.44], [-7.57, -3.58, 11.57], [0.0, 3.02, 12.12], [-7.57, -1.74, 12.27], [0.0, 0.11, 13.0], [-7.57, -2.07, 14.17], [-7.57, -0.22, 14.9], [-7.57, 5.26, 15.05], [0.0, 1.62, 15.64], [-7.57, -3.13, 15.78], [-7.57, -1.29, 16.52], [-7.57, -3.47, 17.69], [-7.57, -1.62, 18.42], [0.0, 3.86, 18.57], [0.0, 0.22, 19.16], [-7.57, 5.71, 19.3], [-7.57, -2.69, 20.04], [-7.57, 5.38, 21.21], [-7.57, -3.02, 21.94], [-9.46, -2.67, 22.07], [-7.57, -1.19, 22.66], [-9.46, -0.78, 22.77], [-7.57, 6.1, 23.57], [-0.0, 3.85, 24.68], [-7.57, 5.74, 25.56], [-0.0, 0.99, 25.61], [-7.56, -2.69, 26.38], [-9.46, -2.19, 26.22], [-0.0, 4.55, 27.04], [-1.9, 6.07, 7.18], [-1.9, 7.68, 8.04], [-0.0, 8.18, 7.81], [-1.9, -0.61, 8.59], [-0.01, 10.01, 8.6], [-1.89, 6.75, 9.54], [-0.0, 9.62, 10.64], [-1.89, 6.26, 11.44], [-9.46, 1.54, 11.57], [-1.89, 8.14, 12.12], [0.0, 8.51, 12.27], [-1.89, 5.23, 13.0], [0.0, 8.17, 14.17], [0.0, 10.02, 14.9], [0.0, 5.26, 15.05], [-1.89, 6.74, 15.64], [0.0, 7.11, 15.78], [0.0, 8.95, 16.52], [0.0, 6.77, 17.69], [0.0, 8.62, 18.42], [-1.89, 8.99, 18.57], [-1.89, 5.34, 19.16], [0.0, 5.71, 19.3], [0.0, 7.55, 20.04], [0.0, 5.38, 21.21], [0.0, 7.22, 21.94], [-1.89, 7.57, 22.07], [-9.46, 3.94, 22.65], [-1.89, -0.78, 22.76], [-0.0, 6.1, 23.57], [-1.88, 8.98, 24.66], [-0.0, 5.71, 25.57], [-1.89, 6.08, 25.66], [-9.45, 2.43, 26.33], [-1.88, 8.06, 26.17], [-1.92, -0.55, 27.0], [-4.77, 5.74, 43.2], [-4.29, 3.51, 41.79], [-2.46, 4.93, 40.41], [-4.62, 5.56, 37.72], [-4.16, 3.33, 36.32], [-2.33, 4.77, 34.93], [-4.54, 5.39, 32.29], [-4.03, 3.15, 30.97], [-2.19, 4.56, 29.55], [-7.47, -1.57, 43.2], [-6.99, 6.43, 41.79], [-5.17, -2.38, 40.41], [-7.33, -1.76, 37.72], [-6.86, 6.26, 36.32], [-5.04, -2.55, 34.93], [-7.21, -1.93, 32.29], [-6.76, 6.08, 30.9], [-4.96, 7.49, 29.51], [-3.41, -0.84, 43.2], [-2.94, 7.17, 41.79], [-1.11, 8.59, 40.41], [-3.27, -1.03, 37.72], [-2.8, 6.99, 36.32], [-0.98, 8.43, 34.93], [-3.17, -1.19, 32.27], [-2.7, 6.8, 30.93], [-0.86, 8.2, 29.54], [-0.71, 6.48, 43.2], [-0.23, 4.24, 41.79], [-7.87, 0.54, 40.41], [-0.57, 6.29, 37.72], [-0.1, 4.06, 36.32], [-7.74, 0.38, 34.93], [-0.47, 6.11, 32.29], [-9.45, -1.23, 30.95], [-7.62, 0.19, 29.52], [-6.12, 2.09, 43.2], [-5.64, -0.15, 41.79], [-3.81, 1.27, 40.41], [-5.98, 1.9, 37.72], [-5.51, -0.32, 36.32], [-3.69, 1.11, 34.93], [-5.87, 1.72, 32.29], [-5.41, -0.5, 30.91], [-3.59, 0.95, 29.49], [-2.06, 2.82, 43.2], [-1.59, 0.58, 41.79], [-9.22, -3.12, 40.41], [-1.92, 2.63, 37.72], [-1.45, 0.41, 36.32], [-9.09, -3.28, 34.93], [-1.8, 2.45, 32.3], [-1.36, 0.23, 30.89], [-9.01, -3.44, 29.49], [-8.82, 5.01, 43.2], [-8.34, 2.78, 41.79], [-6.52, 4.2, 40.41], [-8.68, 4.82, 37.72], [-8.21, 2.6, 36.32], [-6.39, 4.04, 34.93], [-8.59, 4.67, 32.27], [-8.1, 2.41, 30.95], [-6.23, 3.82, 29.56]], "largest_force_eV_per_A": 0.032}, "notes_on_the_results": {"warnings": ["The Fermi level has reached r²SCAN's own conduction band, whose carriers hold it back, so the barriers are less sure. The edges are read just behind the relaxed atoms."]}, "run_times": ["structure search with the learned potential PET-MAD and D3 (243 atoms): 502 s on 16 vCPUs (AMD EPYC).", "r²SCAN+rVV10 potentials and edges of a bulk crystal in our DFT code (6 atoms): 7 s on 16 vCPUs (Intel Xeon).", "HSE06 band edges of a bulk crystal in our DFT code (6 atoms): 8 s on 16 vCPUs (AMD EPYC).", "r²SCAN+rVV10 relaxation of a slab in our DFT code, 3 runs (63 to 243 atoms): 222 to 963 s each on 16 vCPUs (Intel Xeon).", "r²SCAN+rVV10 single point of a slab in our DFT code (243 atoms): 468 s on 60 vCPUs (Intel Xeon).", "r²SCAN+rVV10 single point of a slab in our DFT code, 2 runs (63 to 180 atoms): 162 to 428 s each on 16 vCPUs (Intel Xeon)."]}